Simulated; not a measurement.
{"material": "P2₁/m Pt₆Si₅(001) on P6₃/mmc SrAgP(10-10)", "family": "metals on semiconductors and insulators", "design": {"substrate": "SrAgP", "film": "Pt6Si5", "fit": 1}, "method": "One abrupt interface between two stoichiometric slabs in vacuum, at 0 K, with the film strained to the substrate. Indices are on the axes of each space group's standard setting. Each crystal was relaxed beforehand in r²SCAN+rVV10 in VASP. The learned potential PET-MAD ranked its faces and endings, and with D3 chose the arrangement, and but for magnetic metals and some other magnets set the film's thinning and inner displacements and each slab's far face, which DFT holds as they are. r²SCAN+rVV10 in our DFT code (PAW, 480 eV, dipole correction) relaxed up to 6 Å on each side of the interface, and the same atoms of each slab alone, for up to three pairs of endings. The values are those of the pair with the highest work of separation less the cost of its two cuts, which is the potential's less what the bare slabs gain in DFT. Band edges are those of the unstrained bulk crystals in HSE06, plus any spin–orbit shift from r²SCAN in VASP, lined up by the atoms' potentials in each slab's middle, and followed to the interface along any field there.", "check_against_measurements": {"summary": "The barriers were compared with published measurements on 249 pairs, whatever face was measured and with a pair's two barriers related by its measured gap, and were 0.45 eV off for electrons and 0.53 for holes (root mean square), with the largest misses on wide gaps. Their differences between two substrates under one metal beat predicting none, though for electrons only narrowly without the gaps of over 5 eV, but those between two metals on one substrate didn't: they were 0.44 eV off against 0.38, though 70% of those measured at 0.2 eV or more had the right sign. The works were compared with those of 62 pairs, mostly from liquid drops on ceramics or glass and then raised by 28% (the median by which the solid metals' calculated surface energies exceed their liquids' measured surface tensions), and were 0.76 J/m² too high on average, most of all on nitrides, SiC and diamond, and their differences were worse than predicting none (1.04 against 0.54 J/m²). The dipole is unchecked. Where two metals' barriers were calculated to differ by 0.65 eV or more, the measured difference was typically a third of that, so a ranking of metals is the calculation's, and may not hold in real contacts. The 25 electron barriers that were calculated at 0.6 eV or less, with 1.5 eV or more for holes, were 0.5 eV too low on average. About a fifth of the library was added after this comparison: most of its magnets, ordered alloys and semimetals, every crystal of over 24 atoms, and those with Pr, Nd or a noble gas. Eleven electron barriers with those metals, seven of them Cr's, were then 0.77 eV off, or 0.43 without Cr on BN, which was 2.2 eV too low. Three more were stopped unfinished.", "properties": {"electron barrier": {"bar": "missed, with an error in a change of substrate of 0.63 eV, against a bar of 0.40 and 1.31 for predicting no change", "least_change_taken_as_resolved": "0.65 eV"}, "hole barrier": {"bar": "missed, with an error in a change of substrate of 0.80 eV, against a bar of 0.40 and 1.71 for predicting no change", "least_change_taken_as_resolved": "0.8 eV"}}, "failed": {"a barrier's change between two metals on one substrate": "an error of 0.44 eV, against a bar of 0.40 and 0.38 for predicting no change", "work of separation": "an error in a change of 1.04 J/m², against a bar of 0.45 and 0.54 for predicting no change"}}, "known_limit": "Against measurements of liquid metals on crystals with a gap, this method's works of separation did worse than predicting no change. They are those of ideal, clean faces, and can be many times the measured ones, above all on diamond, SiC and nitrides.", "warnings": ["Nothing tests how far the two crystals would react in time, or whether this interface could be grown. Other faces, endings or oxygen contents can give very different values."], "caution": "Some of these results are doubtful; see the notes after them.", "substrate": {"formula": "SrAgP", "space_group": "P6_3/mmc", "lattice_lengths_A": [4.394, 4.394, 8.251], "face": "(10-10)", "cells_in_the_ending": 1, "outer_planes_before_relaxing": "Ag, P at 1.3 Å, Sr₂ at 2.5 Å", "on_the_relaxed_bare_face": "each element's outermost atom lies at a depth of 0.0 Å for Ag, 1.0 Å for P and 2.3 Å for Sr", "hse06_gap_eV": 0.94, "r2scan_rvv10_gap_without_spin_orbit_coupling_eV": 0.6, "spin_orbit_coupling_included": true, "bare_ionisation_energy_eV": 3.62, "bare_electron_affinity_eV": 2.68}, "film": {"formula": "Pt6Si5", "space_group": "P2_1/m", "lattice_lengths_A": [6.174, 3.518, 15.455], "face": "(001)", "cells_in_the_ending": 1, "outer_planes_before_relaxing": "Pt, PtSi at 0.4 Å, Si at 1.7 Å, PtSi at 2.6 Å", "on_the_relaxed_bare_face": "each element's outermost atom lies at a depth of 0.0 Å for Pt and 0.1 Å for Si", "note": "The lattice lengths are the unstrained crystal's, and the bare levels the strained film's.", "bare_work_function_eV": 5.2}, "fit": "5 cells of Pt₆Si₅(001) on 3 of SrAgP(10-10), with [1-20] along [1-21-3], in 108.8 Å² and 218 atoms; the film is strained by +3.2% and −2.9% in the plane and +0.2% along its normal", "values": {"electron_barrier_eV": 1.02, "hole_barrier_eV": -0.08, "work_of_separation_J_per_m2": 1.56, "shortest_distance_across_A": 2.3, "interface_dipole_eV": 1.5}, "standard_errors": {"electron_barrier_eV": 0.2, "hole_barrier_eV": 0.2, "interface_dipole_eV": 0.2}, "definitions": {"electron_barrier_eV": "The substrate's conduction edge less the Fermi level.", "hole_barrier_eV": "The Fermi level less the substrate's valence edge.", "work_of_separation_J_per_m2": "The energy to part the interface into two relaxed slabs, with the film still strained.", "shortest_distance_across_A": "The shortest distance between an atom of the substrate and one of the film.", "interface_dipole_eV": "How far joining raises the film's levels against the substrate's, from where a common vacuum level puts them.", "standard_errors": "Rough allowances for tied endings, a field in a slab, charge in r²SCAN's bands or a semimetal's gap on the k-mesh. They aren't statistical, and leave out the method's own error."}, "search": ["the learned potential PET-MAD, with D3's dispersion, relaxed 30 placings of 3 pairs of endings, and has a work of separation of 1.69 J/m² for this one", "SrAgP ends, before relaxing and in one cell of its face, in Ag, P at 1.3 Å, Sr₂ at 2.5 Å", "Pt₆Si₅ ends, before relaxing and in one cell of its face, in Pt, PtSi at 0.4 Å, Si at 1.7 Å, PtSi at 2.6 Å"], "other_endings": ["in the same DFT with Pt₆Si₅ ending in PtSi, Pt at 0.4 Å, Pt at 2.0 Å, PtSi at 2.3 Å, which ranks 0.22 J/m² behind: electron barrier 1.10 eV, hole barrier −0.16 eV, dipole +1.41 eV and work of separation 1.55 J/m², with a bare work function of 5.19 eV for Pt₆Si₅ and Pt–P nearest across (its joined cell's furthest atom, of Ag, moved 2.65 Å; less sure, for charge in r²SCAN's own bands, a negative barrier, a rearranged joined cell and the start of a reaction or of mixing)", "in the same DFT with Pt₆Si₅ ending in Si, PtSi at 0.8 Å, Pt₂ at 2.5 Å, which ranks 0.29 J/m² behind: electron barrier 1.02 eV, hole barrier −0.08 eV, dipole +1.20 eV and work of separation 1.48 J/m², with a bare work function of 4.89 eV for Pt₆Si₅ and Si–P nearest across (its joined cell's furthest atom, of Pt, moved 2.01 Å; less sure, for charge in r²SCAN's own bands, a negative barrier, a rearranged joined cell, a rearranged bare slab and the start of a reaction or of mixing)"], "bonding": "shortest distance across 2.30 Å (Pt–P, the film's atom first); contacts within 1.17 times their covalent radii and 0.7 Å of both atoms' shortest: Pt–P 6.4 per nm² at 2.30–2.67 Å, Si–Ag 4.6 per nm² at 2.49–2.74 Å, Pt–Ag 7.4 per nm² at 2.75–2.95 Å, Pt–Sr 3.7 per nm² at 3.15–3.78 Å", "structure": {"cell_A": [[4.394, 8.251, 0.0], [-8.788, 8.251, 0.0], [0.0, 0.0, 51.2]], "symbols": "Ag P Sr Sr Ag P Ag P Sr Sr Ag P Ag P Sr Sr Ag P Ag P Sr Sr Ag P Ag P Sr Sr Ag P Ag P Sr Sr P Ag Ag P Sr Sr Ag P Ag P Sr Sr Ag P Ag P Sr Sr Ag P Ag P Sr Sr Ag P Ag P Sr Sr Ag P Ag P Sr Sr P Ag Ag P Sr Sr Ag P Ag P Sr Sr Ag P Ag P Sr Sr Ag P Ag P Sr Sr Ag P Ag P Sr Sr Ag P Ag P Sr Sr P Ag Pt Si Pt Si Pt Si Pt Pt Si Si Pt Pt Si Si Pt Pt Si Pt Si Pt Si Pt Pt Si Pt Si Pt Si Pt Pt Si Si Pt Pt Si Si Pt Pt Si Pt Si Pt Si Pt Pt Si Pt Si Pt Si Pt Pt Si Si Pt Pt Si Si Pt Pt Si Pt Si Pt Si Pt Pt Si Pt Si Pt Si Pt Pt Si Si Pt Pt Si Si Pt Pt Si Pt Si Pt Si Pt Pt Si Pt Si Pt Si Pt Pt Si Si Pt Pt Si Si Pt Pt Si Pt Si Pt Si Pt", "substrate_atoms": 108, "positions_from_the_learned_potential_A": [[-2.2, 14.44, 6.57], [-4.39, 14.44, 7.55], [-2.19, 8.26, 8.88], [-2.2, 12.37, 8.88], [-4.4, 6.19, 10.08], [-0.0, 10.32, 9.98], [-2.19, 10.31, 11.35], [-6.59, 6.19, 11.35], [-0.0, 8.25, 12.61], [-0.0, 12.38, 12.61], [-2.2, 14.44, 13.88], [-2.2, 10.31, 13.88], [-4.39, 10.31, 15.15], [-4.39, 14.44, 15.15], [-2.2, 8.25, 16.42], [-2.2, 12.38, 16.42], [-4.39, 6.19, 17.68], [-0.0, 10.31, 17.68], [-2.2, 10.31, 18.95], [-6.59, 6.19, 18.95], [-0.0, 8.25, 20.22], [-0.0, 12.38, 20.22], [-2.2, 14.44, 21.49], [-2.2, 10.31, 21.49], [-4.39, 10.31, 22.76], [-4.39, 14.44, 22.76], [-2.2, 8.25, 24.03], [-2.2, 12.38, 24.03], [-4.39, 6.12, 25.33], [-0.05, 10.25, 25.41], [-2.24, 10.05, 26.74], [-2.2, 14.4, 26.58], [-4.4, 7.34, 28.3], [-4.45, 12.64, 27.65], [-3.86, 10.13, 28.72], [-6.28, 9.99, 29.17], [2.2, 6.19, 6.57], [0.0, 6.18, 7.55], [-6.59, 8.26, 8.88], [-6.59, 12.37, 8.88], [-4.4, 14.44, 10.08], [-4.39, 10.32, 9.98], [-6.59, 10.31, 11.35], [2.19, 6.19, 11.35], [-4.39, 8.25, 12.61], [-4.39, 12.38, 12.61], [2.2, 6.19, 13.88], [-6.59, 10.31, 13.88], [0.0, 2.06, 15.15], [0.0, 6.19, 15.15], [-6.59, 8.25, 16.42], [2.2, 4.13, 16.42], [-4.39, 14.44, 17.68], [-4.39, 10.31, 17.68], [-6.59, 10.31, 18.95], [2.2, 6.19, 18.95], [-4.39, 8.25, 20.22], [-4.39, 12.38, 20.22], [2.2, 6.19, 21.49], [-6.59, 10.31, 21.49], [0.0, 2.06, 22.76], [0.0, 6.19, 22.76], [-6.59, 8.25, 24.03], [2.2, 4.13, 24.03], [-4.32, 14.55, 25.23], [-4.38, 10.38, 25.24], [-6.55, 10.14, 26.48], [2.24, 6.3, 26.35], [-4.34, 16.23, 28.15], [0.08, 4.25, 27.44], [2.18, 5.31, 29.5], [-0.04, 2.63, 29.77], [-2.2, 6.19, 6.57], [-4.39, 6.18, 7.55], [2.2, 8.26, 8.88], [-2.2, 4.12, 8.88], [-0.0, 6.19, 10.08], [-0.0, 2.06, 9.98], [-2.19, 2.06, 11.35], [-2.2, 6.19, 11.35], [4.39, 8.25, 12.61], [-0.0, 4.13, 12.61], [-2.2, 6.19, 13.88], [2.2, 10.31, 13.88], [0.0, 10.31, 15.15], [-4.39, 6.19, 15.15], [2.2, 8.25, 16.42], [-2.2, 4.13, 16.42], [-0.0, 6.19, 17.68], [-0.0, 2.06, 17.68], [-2.2, 2.06, 18.95], [-2.2, 6.19, 18.95], [4.39, 8.25, 20.22], [-0.0, 4.13, 20.22], [-2.2, 6.19, 21.49], [2.2, 10.31, 21.49], [0.0, 10.31, 22.76], [-4.39, 6.19, 22.76], [2.2, 8.25, 24.03], [-2.2, 4.13, 24.03], [-0.03, 6.33, 25.23], [-0.0, 2.03, 25.32], [2.21, 10.15, 26.6], [-2.17, 6.1, 26.55], [0.34, 7.83, 28.12], [-0.0, 12.09, 28.09], [2.07, 10.16, 29.26], [-1.79, 9.34, 29.59], [-0.58, 9.7, 44.63], [-1.11, 2.49, 44.49], [-3.13, 3.72, 44.43], [-0.7, 11.44, 43.07], [-1.9, 9.35, 42.13], [-2.31, 3.94, 42.27], [-0.62, 11.47, 40.64], [-2.28, 2.18, 40.56], [-1.66, 9.42, 39.71], [-3.42, 3.63, 38.87], [-1.3, 11.3, 37.9], [-1.56, 2.35, 37.84], [0.56, 10.02, 36.87], [-1.2, 4.23, 36.03], [-0.61, 11.48, 35.17], [-2.25, 2.2, 35.1], [-0.45, 9.74, 33.46], [-1.01, 4.26, 33.56], [-2.14, 2.23, 32.68], [0.41, 9.94, 31.23], [-1.55, 11.33, 31.34], [-2.26, 4.03, 30.93], [0.29, 6.4, 44.63], [-4.62, 15.69, 44.49], [2.14, 8.67, 44.43], [0.18, 8.14, 43.07], [-1.02, 6.05, 42.13], [2.96, 8.89, 42.27], [0.26, 8.17, 40.64], [2.99, 7.13, 40.56], [-0.78, 6.12, 39.71], [1.85, 8.58, 38.87], [-0.42, 8.0, 37.9], [3.71, 7.3, 37.84], [1.44, 6.72, 36.87], [-0.32, 0.93, 36.03], [0.3, 8.2, 35.2], [3.04, 7.14, 35.14], [0.4, 6.46, 33.54], [-0.08, 1.02, 33.57], [3.12, 7.16, 32.77], [1.23, 6.6, 31.3], [-0.74, 7.83, 31.37], [3.13, 8.82, 31.1], [1.17, 3.1, 44.63], [-3.74, 12.39, 44.49], [-5.77, 13.62, 44.43], [1.06, 4.84, 43.07], [-0.14, 2.75, 42.13], [-4.94, 13.84, 42.27], [1.14, 4.87, 40.64], [-4.92, 12.08, 40.56], [0.1, 2.82, 39.71], [2.73, 5.28, 38.87], [0.45, 4.7, 37.9], [-4.2, 12.25, 37.84], [-6.47, 11.67, 36.87], [-3.84, 14.13, 36.03], [1.13, 4.87, 35.19], [-4.88, 12.08, 35.11], [1.31, 3.14, 33.53], [-3.61, 14.19, 33.51], [-4.75, 12.14, 32.68], [-6.71, 11.76, 31.33], [-0.04, 4.66, 31.36], [-4.84, 13.97, 30.98], [-6.74, 8.05, 44.63], [-2.86, 9.09, 44.49], [-4.89, 10.32, 44.43], [-6.85, 9.79, 43.07], [-8.05, 7.7, 42.13], [-4.07, 10.54, 42.27], [-6.77, 9.82, 40.64], [-4.04, 8.78, 40.56], [-7.81, 7.77, 39.71], [-5.18, 10.23, 38.87], [-7.45, 9.65, 37.9], [-3.32, 8.95, 37.84], [-5.6, 8.37, 36.87], [-2.96, 10.83, 36.03], [-6.75, 9.81, 35.19], [-4.0, 8.79, 35.1], [-6.58, 8.07, 33.52], [-2.69, 10.91, 33.53], [-3.84, 8.8, 32.66], [-5.73, 8.17, 31.31], [-7.66, 9.46, 31.45], [-3.84, 10.63, 31.05], [-1.46, 13.0, 44.63], [-1.99, 5.79, 44.49], [-4.01, 7.02, 44.43], [-5.98, 6.49, 43.07], [-2.78, 12.65, 42.13], [-3.19, 7.24, 42.27], [-5.89, 6.52, 40.64], [-3.16, 5.48, 40.56], [-2.54, 12.72, 39.71], [-4.3, 6.93, 38.87], [-6.58, 6.35, 37.9], [-2.44, 5.65, 37.84], [-4.72, 5.07, 36.87], [-2.08, 7.53, 36.03], [-5.9, 6.49, 35.19], [-3.13, 5.49, 35.1], [-1.35, 13.06, 33.45], [-1.81, 7.63, 33.6], [-3.04, 5.49, 32.68], [-4.94, 5.16, 31.2], [-2.61, 14.47, 31.07], [-2.99, 7.2, 31.09]], "relaxed_positions_A": [[-2.2, 14.44, 6.57], [-4.39, 14.44, 7.55], [-2.19, 8.26, 8.88], [-2.2, 12.37, 8.88], [-4.4, 6.19, 10.08], [-0.0, 10.32, 9.98], [-2.19, 10.31, 11.35], [-6.59, 6.19, 11.35], [0.0, 8.25, 12.61], [0.0, 12.38, 12.61], [-2.2, 14.44, 13.88], [-2.2, 10.31, 13.88], [-4.39, 10.31, 15.15], [-4.39, 14.44, 15.15], [-2.2, 8.25, 16.42], [-2.2, 12.38, 16.42], [-4.39, 6.19, 17.68], [0.0, 10.31, 17.68], [-2.2, 10.31, 18.95], [-6.59, 6.19, 18.95], [0.0, 8.25, 20.22], [0.0, 12.38, 20.22], [-2.2, 14.44, 21.49], [-2.2, 10.31, 21.49], [-4.39, 10.31, 22.76], [-4.39, 14.44, 22.76], [-2.2, 8.25, 24.03], [-2.2, 12.38, 24.03], [-4.37, 6.13, 25.32], [-0.03, 10.22, 25.42], [-2.23, 10.08, 26.75], [-2.18, 14.41, 26.57], [-4.38, 7.36, 28.27], [-4.41, 12.67, 27.65], [-3.9, 10.15, 28.73], [-6.3, 10.01, 29.18], [2.2, 6.19, 6.57], [0.0, 6.18, 7.55], [-6.59, 8.26, 8.88], [-6.59, 12.37, 8.88], [-4.4, 14.44, 10.08], [-4.39, 10.32, 9.98], [-6.59, 10.31, 11.35], [2.19, 6.19, 11.35], [-4.39, 8.25, 12.61], [-4.39, 12.38, 12.61], [2.2, 6.19, 13.88], [-6.59, 10.31, 13.88], [0.0, 2.06, 15.15], [0.0, 6.19, 15.15], [-6.59, 8.25, 16.42], [2.2, 4.13, 16.42], [-4.39, 14.44, 17.68], [-4.39, 10.31, 17.68], [-6.59, 10.31, 18.95], [2.2, 6.19, 18.95], [-4.39, 8.25, 20.22], [-4.39, 12.38, 20.22], [2.2, 6.19, 21.49], [-6.59, 10.31, 21.49], [0.0, 2.06, 22.76], [0.0, 6.19, 22.76], [-6.59, 8.25, 24.03], [2.2, 4.13, 24.03], [-4.31, 14.55, 25.22], [-4.33, 10.41, 25.24], [-6.49, 10.15, 26.48], [2.25, 6.33, 26.37], [-4.33, 16.26, 28.1], [0.19, 4.28, 27.46], [2.25, 5.36, 29.49], [-0.11, 2.64, 29.76], [-2.2, 6.19, 6.57], [-4.39, 6.18, 7.55], [2.2, 8.26, 8.88], [-2.2, 4.12, 8.88], [-0.0, 6.19, 10.08], [-0.0, 2.06, 9.98], [-2.19, 2.06, 11.35], [-2.2, 6.19, 11.35], [4.39, 8.25, 12.61], [0.0, 4.13, 12.61], [-2.2, 6.19, 13.88], [2.2, 10.31, 13.88], [0.0, 10.31, 15.15], [-4.39, 6.19, 15.15], [2.2, 8.25, 16.42], [-2.2, 4.13, 16.42], [0.0, 6.19, 17.68], [0.0, 2.06, 17.68], [-2.2, 2.06, 18.95], [-2.2, 6.19, 18.95], [4.39, 8.25, 20.22], [0.0, 4.13, 20.22], [-2.2, 6.19, 21.49], [2.2, 10.31, 21.49], [0.0, 10.31, 22.76], [-4.39, 6.19, 22.76], [2.2, 8.25, 24.03], [-2.2, 4.13, 24.03], [-0.04, 6.31, 25.22], [0.02, 2.02, 25.36], [2.22, 10.21, 26.65], [-2.15, 6.04, 26.59], [0.28, 7.89, 28.05], [-0.01, 12.12, 28.08], [2.01, 10.18, 29.32], [-1.82, 9.35, 29.56], [-0.62, 9.69, 44.65], [-1.14, 2.48, 44.51], [-3.17, 3.71, 44.45], [-0.74, 11.43, 43.08], [-1.94, 9.34, 42.15], [-2.35, 3.93, 42.29], [-0.65, 11.46, 40.66], [-2.32, 2.17, 40.58], [-1.7, 9.41, 39.73], [-3.46, 3.62, 38.89], [-1.34, 11.29, 37.92], [-1.6, 2.34, 37.85], [0.52, 10.01, 36.89], [-1.24, 4.22, 36.04], [-0.64, 11.48, 35.18], [-2.27, 2.19, 35.12], [-0.51, 9.73, 33.48], [-1.05, 4.28, 33.57], [-2.22, 2.21, 32.72], [0.34, 9.91, 31.25], [-1.62, 11.29, 31.34], [-2.29, 3.97, 30.99], [0.26, 6.39, 44.65], [-4.66, 15.68, 44.51], [2.1, 8.66, 44.45], [0.14, 8.13, 43.08], [-1.06, 6.04, 42.15], [2.93, 8.88, 42.29], [0.22, 8.16, 40.66], [2.96, 7.12, 40.58], [-0.82, 6.11, 39.73], [1.82, 8.57, 38.89], [-0.46, 7.99, 37.92], [3.68, 7.29, 37.85], [1.4, 6.71, 36.89], [-0.36, 0.92, 36.04], [0.27, 8.21, 35.21], [3.01, 7.12, 35.14], [0.34, 6.46, 33.55], [-0.12, 0.97, 33.59], [3.07, 7.14, 32.77], [1.18, 6.58, 31.31], [-0.81, 7.79, 31.33], [3.07, 8.85, 31.13], [1.14, 3.09, 44.65], [-3.78, 12.38, 44.51], [-5.81, 13.61, 44.45], [1.02, 4.83, 43.08], [-0.18, 2.74, 42.15], [-4.98, 13.83, 42.29], [1.1, 4.86, 40.66], [-4.95, 12.07, 40.58], [0.06, 2.81, 39.73], [2.7, 5.27, 38.89], [0.42, 4.69, 37.92], [-4.23, 12.24, 37.85], [-6.51, 11.66, 36.89], [-3.88, 14.12, 36.04], [1.1, 4.86, 35.2], [-4.9, 12.08, 35.12], [1.25, 3.13, 33.55], [-3.64, 14.2, 33.54], [-4.8, 12.12, 32.7], [-6.76, 11.72, 31.36], [-0.07, 4.64, 31.39], [-4.85, 13.96, 31.02], [-6.77, 8.04, 44.65], [-2.9, 9.08, 44.51], [-4.93, 10.31, 44.45], [-6.89, 9.78, 43.08], [-8.09, 7.69, 42.15], [-4.1, 10.53, 42.29], [-6.81, 9.81, 40.66], [-4.07, 8.77, 40.58], [-7.85, 7.76, 39.73], [-5.21, 10.22, 38.89], [-7.49, 9.64, 37.92], [-3.35, 8.94, 37.85], [-5.63, 8.36, 36.89], [-3.0, 10.82, 36.04], [-6.79, 9.8, 35.21], [-4.03, 8.79, 35.11], [-6.63, 8.06, 33.53], [-2.74, 10.9, 33.55], [-3.91, 8.8, 32.68], [-5.81, 8.23, 31.33], [-7.75, 9.46, 31.44], [-3.9, 10.61, 31.07], [-1.5, 12.99, 44.65], [-2.02, 5.78, 44.51], [-4.05, 7.01, 44.45], [-6.01, 6.48, 43.08], [-2.81, 12.64, 42.15], [-3.22, 7.23, 42.29], [-5.93, 6.51, 40.66], [-3.2, 5.47, 40.58], [-2.58, 12.71, 39.73], [-4.34, 6.92, 38.89], [-6.61, 6.34, 37.92], [-2.48, 5.64, 37.85], [-4.75, 5.06, 36.89], [-2.12, 7.52, 36.04], [-5.93, 6.49, 35.2], [-3.15, 5.49, 35.12], [-1.42, 13.04, 33.47], [-1.86, 7.63, 33.61], [-3.09, 5.48, 32.72], [-4.98, 5.12, 31.25], [-2.61, 14.49, 31.06], [-3.06, 7.19, 31.13]], "largest_force_eV_per_A": 0.076}, "notes_on_the_results": {"warnings": ["The Fermi level has reached r²SCAN's own valence band, whose carriers hold it back, so the barriers are less sure. The edges are read just behind the relaxed atoms.", "A negative barrier's size isn't reliable, since the edges were corrected after the charge had settled, and the k-mesh misses the band's extremum. It means that there is little or no barrier, and that the other is about the gap.", "The joined cell has rearranged, moving an atom of P in SrAgP by 3.3 Å, and another search could end elsewhere.", "The crystals have begun to react or mix, and the values include that. These atoms have lost at least half of their shortest bonds to their own crystal, and are bonded to the other: 3 Ag of SrAgP (from P to Si) and 1 P of SrAgP (from Ag to Pt)."]}, "run_times": ["structure search with the learned potential PET-MAD and D3 (218 atoms): 654 s on 16 vCPUs (AMD EPYC).", "r²SCAN+rVV10 potentials and edges of a bulk crystal in our DFT code (6 atoms): 4 s on 16 vCPUs (AMD EPYC).", "HSE06 band edges of a bulk crystal in our DFT code (6 atoms): 20 s on 16 vCPUs (Intel Xeon).", "r²SCAN+rVV10 relaxation of a slab in our DFT code, 7 runs (108 to 218 atoms): 123 to 1,399 s each on 16 vCPUs (AMD EPYC, Intel Xeon).", "r²SCAN+rVV10 single point of a slab in our DFT code, 3 runs (218 atoms): 371 to 557 s each on 60 vCPUs (AMD EPYC, Intel Xeon).", "r²SCAN+rVV10 single point of a slab in our DFT code, 4 runs (108 to 110 atoms): 195 to 429 s each on 16 vCPUs (Intel Xeon)."]}